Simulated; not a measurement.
{"material": "P-1 HfZrO₄(001) [baddeleyite (001)] on Fm-3m MnS(100)", "family": "junctions of semiconductors and insulators", "design": {"substrate": "MnS", "film": "HfZrO4", "fit": 1}, "method": "One abrupt interface between two stoichiometric slabs in vacuum, at 0 K, with the film strained to the substrate. Indices are on the axes of each space group's standard setting. Each crystal was relaxed beforehand in r²SCAN+rVV10 in VASP. The learned potential PET-MAD ranked its faces and endings, and with D3 chose the arrangement, and but for magnetic metals and some other magnets set the film's thinning and inner displacements and each slab's far face, which DFT holds as they are. r²SCAN+rVV10 in our DFT code (PAW, 480 eV, dipole correction) relaxed up to 6 Å on each side of the interface, and the same atoms of each slab alone, for up to three pairs of endings. The values are those of the pair with the highest work of separation less the cost of its two cuts, which is the potential's less what the bare slabs gain in DFT. Band edges are those of the unstrained bulk crystals in HSE06, plus any spin–orbit shift from r²SCAN in VASP, lined up by the atoms' potentials in each slab's middle, and followed to the interface along any field there.", "check_against_measurements": {"summary": "The valence offsets were compared with published measurements on 103 pairs, whatever face was measured, and the conduction offsets on 40, many of them derived from measured gaps. They were 0.91 and 0.93 eV off (root mean square). Half of the valence offsets were within 0.38 eV, but 19 missed by over 1 eV, and the worst by 3.9 eV. Sorted afterwards, those with a face that is said to be made neutral by a partly filled plane, or with a warning of a field, did no better than predicting no change, and those with a gap of over 6 eV were about 1.2 eV off. The work and the dipole are unchecked. About a fifth of the library was added after this comparison: most of its magnets, ordered alloys and semimetals, every crystal of over 24 atoms, and those with Pr, Nd or a noble gas.", "properties": {"valence offset": {"bar": "missed, with a mean error in a change of 0.92 eV, against a bar of 0.35 and 1.76 for predicting no change", "least_change_taken_as_resolved": "0.95 eV"}, "conduction offset": {"bar": "missed, with a mean error in a change of 0.70 eV, against a bar of 0.35 and 1.42 for predicting no change", "least_change_taken_as_resolved": "0.95 eV"}}}, "known_limit": "Our DFT code often warns that a k-mesh, which is shifted off Γ, lacks the crystal's symmetry. For 107 bulk crystals with that warning, the HSE06 gaps were within 0.1 eV of VASP's. Its effect on the slabs is untested.", "warnings": ["HSE06 can miss a magnet's gap by over 1 eV. It makes those of iron(III)'s and chromium(III)'s oxides too wide, and those of manganese(II)'s compounds too narrow.", "HfZrO₄ is a small ordered cell, which stands for a crystal whose mixed atoms are usually disordered. Its gap and band edges may differ from a random one's by a few tenths of an eV.", "Nothing tests how far the two crystals would react in time, or whether this interface could be grown. Other faces, endings or oxygen contents can give very different values."], "caution": "Some of these results are doubtful; see the notes after them.", "substrate": {"formula": "MnS", "space_group": "Fm-3m", "lattice_lengths_A": [5.145, 5.145, 5.145], "face": "(100)", "cells_in_the_ending": 1, "outer_planes_before_relaxing": "Mn₂S₂, Mn₂S₂ at 2.6 Å", "on_the_relaxed_bare_face": "each element's outermost atom lies at a depth of 0.0 Å for S and 0.2 Å for Mn", "space_group_note": "The group is that without the spins. The cell was relaxed in a magnetic order of lower symmetry.", "hse06_gap_eV": 2.82, "r2scan_rvv10_gap_without_spin_orbit_coupling_eV": 1.64, "spin_orbit_coupling_included": false, "bare_ionisation_energy_eV": 5.33, "bare_electron_affinity_eV": 2.51}, "film": {"formula": "HfZrO4", "space_group": "P-1", "lattice_lengths_A": [5.118, 5.194, 5.295], "face": "(001)", "cells_in_the_ending": 1, "outer_planes_before_relaxing": "O, ZrO at 0.8 Å, HfO at 1.6 Å, O₂ at 2.5 Å (the cut goes through a plane of O₂, and leaves it partly filled, with O)", "on_the_relaxed_bare_face": "each element's outermost atom lies at a depth of 0.0 Å for O, 0.9 Å for Zr and 1.2 Å for Hf", "note": "The lattice lengths are the unstrained crystal's, and the bare levels the strained film's.", "hse06_gap_eV": 5.37, "r2scan_rvv10_gap_without_spin_orbit_coupling_eV": 4.29, "spin_orbit_coupling_included": true, "bare_ionisation_energy_eV": 8.32, "bare_electron_affinity_eV": 2.95}, "fit": "2 cells of HfZrO₄(001) on 2 of MnS(100), with [1-10] along [01-1], in 52.9 Å² and 152 atoms; the film is strained by +0.5% and −0.9% in the plane and +0.2% along its normal", "values": {"valence_offset_eV": -2.81, "conduction_offset_eV": -0.26, "work_of_separation_J_per_m2": 1.56, "shortest_distance_across_A": 2.03, "interface_dipole_eV": 0.19, "alignment": "staggered (type II), with the lower conduction edge in HfZrO₄ and the higher valence edge in MnS"}, "standard_errors": {"work_of_separation_J_per_m2": 0.02, "valence_offset_eV": 0.06, "conduction_offset_eV": 0.06, "interface_dipole_eV": 0.09, "shortest_distance_across_A": 0.01}, "definitions": {"valence_offset_eV": "The film's valence edge less the substrate's.", "conduction_offset_eV": "The film's conduction edge less the substrate's.", "work_of_separation_J_per_m2": "The energy to part the interface into two relaxed slabs, with the film still strained.", "shortest_distance_across_A": "The shortest distance between an atom of the substrate and one of the film.", "interface_dipole_eV": "How far joining raises the film's levels against the substrate's, from where a common vacuum level puts them.", "standard_errors": "Rough allowances for tied endings, a field in a slab, charge in r²SCAN's bands or a semimetal's gap on the k-mesh. They aren't statistical, and leave out the method's own error."}, "search": ["the learned potential PET-MAD, with D3's dispersion, relaxed 32 placings of 2 pairs of endings, and has a work of separation of 1.78 J/m² for this one", "MnS ends, before relaxing and in one cell of its face, in Mn₂S₂, Mn₂S₂ at 2.6 Å", "HfZrO₄ ends, before relaxing and in one cell of its face, in O, ZrO at 0.8 Å, HfO at 1.6 Å, O₂ at 2.5 Å (the cut goes through a plane of O₂, and leaves it partly filled, with O)", "HfZrO₄'s indices are on its ordered cell's axes, and its (001) is the (001) face of its parent baddeleyite", "the potential has no spin, and was given Mg in place of Mn"], "other_endings": ["in the same DFT with HfZrO₄ ending in O, HfO at 0.8 Å, ZrO at 1.5 Å, O₂ at 2.5 Å (the cut goes through a plane of O₂, and leaves it partly filled, with O), which ranks 0.03 J/m² behind: valence offset −2.69 eV, conduction offset −0.14 eV, dipole +0.36 eV and work of separation 1.60 J/m², with a bare ionisation energy of 8.38 eV for HfZrO₄ and O–Mn nearest across (its joined cell's furthest atom, of O, moved 0.74 Å)", "another pair of endings ties with the first, in this ranking or in the potential's alone, so its values could have come first"], "bonding": "shortest distance across 2.03 Å (O–Mn, the film's atom first); contacts within 1.17 times their covalent radii and 0.7 Å of both atoms' shortest: O–Mn 7.6 per nm² at 2.03–2.13 Å, Zr–S 3.8 per nm² at 2.80 Å", "magnetism": ["bulk MnS is antiferromagnetic, with 4.3 µB on Mn, which came lowest from 3 collinear starts in VASP's r²SCAN before it was relaxed, by 76 meV for each magnetic atom; longer and non-collinear orders weren't tried, and the real crystal's may differ", "in our DFT code's spheres, which differ from VASP's, its magnetic atoms nearest the interface have 3.9 to 4.0 µB on Mn, against 4.3 µB on Mn at the bare face; inside the slab they have 4.3 µB on Mn", "MnS's cells are counted as magnetic ones, and its slab's moments needn't cancel", "with spins started as in the bulk, the joined cell has 0.0 µB, and its parts 0.0"], "moments_of_the_structures_atoms_bohr_magnetons": [4.29, 0.03, -4.29, -0.03, 4.3, -0.01, -4.3, 0.01, 4.29, 0.0, -4.29, -0.0, 4.28, -0.0, -4.28, 0.0, 4.29, -0.0, -4.26, -0.0, 4.27, -0.01, -4.3, 0.0, 3.87, -0.02, -4.0, 0.02, 4.29, 0.03, -4.29, -0.03, 4.3, -0.01, -4.3, 0.01, 4.29, 0.0, -4.29, -0.0, 4.28, -0.0, -4.28, 0.0, 4.26, 0.0, -4.29, 0.0, 4.3, -0.0, -4.27, 0.01, 4.0, -0.02, -3.87, 0.02, 0.0, -0.0, -0.0, -0.0, 0.0, 0.0, 0.0, 0.0, -0.0, -0.0, 0.0, 0.0, 0.0, 0.0, -0.0, -0.0, 0.0, 0.0, 0.0, 0.0, -0.0, -0.0, 0.0, 0.0, 0.0, 0.0, -0.0, -0.0, 0.0, -0.0, 0.0, 0.0, 0.0, -0.0, -0.0, -0.0, 0.0, -0.0, -0.0, 0.0, -0.0, 0.0, -0.0, 0.0, 0.0, 0.0, -0.03, 0.03, 0.0, 0.0, -0.0, -0.0, 0.0, 0.0, 0.0, 0.0, -0.0, -0.0, 0.0, 0.0, 0.0, 0.0, -0.0, -0.0, 0.0, 0.0, 0.0, 0.0, -0.0, -0.0, 0.0, 0.0, 0.0, 0.0, -0.0, -0.0, 0.0, 0.0, 0.0, 0.0, -0.0, 0.0, 0.0, 0.0, -0.0, 0.0, 0.0, -0.0, 0.0, -0.0, 0.0, -0.0, -0.0, -0.0, 0.03, -0.03], "structure": {"cell_A": [[0.0, 7.261, 0.0], [-7.292, 0.0, 0.0], [0.0, 0.0, 51.2]], "symbols": "Mn S Mn S Mn S Mn S Mn S Mn S Mn S Mn S Mn S Mn S Mn S Mn S Mn S Mn S Mn S Mn S Mn S Mn S Mn S Mn S Mn S Mn S Mn S Mn S Mn S Mn S Mn S Mn S O O Zr Hf O O O O Hf Zr O O O O Zr Hf O O O O Hf Zr O O O O Zr Hf O O O O Hf Zr O O O O Zr Hf O O O O Hf Zr O O O O Zr Hf O O O O Hf Zr O O O O Zr Hf O O O O Hf Zr O O O O Zr Hf O O O O Hf Zr O O O O Zr Hf O O O O Hf Zr O O", "substrate_atoms": 56, "positions_from_the_learned_potential_A": [[-3.65, 3.57, 6.87], [-1.82, 5.38, 6.68], [-3.65, 7.2, 6.87], [-1.82, 1.75, 6.68], [-1.82, 5.38, 9.3], [-3.65, 7.2, 9.38], [-1.82, 1.75, 9.3], [-3.65, 3.57, 9.38], [-3.65, 7.2, 11.96], [-1.82, 1.75, 11.96], [-3.65, 3.57, 11.96], [-1.82, 5.38, 11.96], [-1.82, 1.77, 14.53], [-3.65, 3.58, 14.53], [-1.82, 5.4, 14.53], [-3.65, 7.21, 14.53], [-3.65, 3.6, 17.1], [-1.82, 5.41, 17.1], [-3.65, 7.23, 17.1], [-1.82, 1.78, 17.1], [-1.8, 5.41, 19.73], [-3.64, 7.21, 19.66], [-1.85, 1.79, 19.71], [-3.65, 3.62, 19.71], [-3.62, 7.17, 22.17], [-1.86, 1.82, 22.38], [-3.66, 3.69, 22.34], [-1.74, 5.4, 22.26], [-0.0, 3.57, 6.87], [-5.47, 5.38, 6.68], [-0.0, 7.2, 6.87], [-5.47, 1.75, 6.68], [-5.47, 5.38, 9.3], [-0.0, 7.2, 9.38], [-5.47, 1.75, 9.3], [-0.0, 3.57, 9.38], [-7.29, 7.2, 11.96], [-5.47, 1.75, 11.96], [-7.29, 3.57, 11.96], [-5.47, 5.38, 11.96], [-5.47, 1.77, 14.53], [-7.29, 3.58, 14.53], [-5.47, 5.4, 14.53], [-7.29, 7.21, 14.53], [-7.29, 3.6, 17.1], [-5.47, 5.41, 17.1], [-7.29, 7.23, 17.1], [-5.47, 1.78, 17.1], [-5.5, 5.42, 19.71], [-0.0, 7.25, 19.71], [-5.45, 1.78, 19.73], [-7.29, 3.58, 19.66], [-0.01, 0.06, 22.34], [-5.39, 1.77, 22.26], [-7.27, 3.54, 22.17], [-5.51, 5.45, 22.38], [-3.26, 4.14, 44.52], [-3.05, 0.36, 44.19], [-3.28, 2.35, 43.63], [-3.2, 5.81, 43.34], [-1.48, 2.42, 42.85], [-1.28, 5.48, 42.45], [-3.4, 3.91, 41.94], [-3.19, 6.89, 41.42], [-1.54, 3.65, 41.04], [-1.32, 7.07, 40.65], [-1.69, 1.79, 40.28], [-0.96, 5.16, 39.69], [-3.06, 3.74, 39.38], [-2.27, 7.11, 38.7], [-2.74, 1.84, 38.42], [-2.51, 5.22, 37.98], [-4.49, 5.7, 37.7], [-0.61, 4.9, 37.01], [-2.81, 3.39, 36.79], [-2.58, 6.22, 36.09], [-0.92, 3.07, 35.81], [-0.68, 6.45, 35.38], [-4.8, 4.81, 35.1], [-0.35, 4.54, 34.39], [-2.46, 3.15, 34.17], [-1.65, 6.51, 33.47], [-5.77, 4.87, 33.19], [-1.88, 4.62, 32.75], [-3.87, 5.1, 32.47], [-7.28, 4.3, 31.78], [-2.19, 2.79, 31.56], [-1.96, 5.62, 30.86], [-3.94, 6.1, 30.58], [-0.06, 5.85, 30.14], [-4.17, 4.21, 29.87], [-7.03, 3.95, 29.17], [-1.84, 2.53, 28.87], [-1.1, 5.9, 28.28], [-5.13, 4.25, 27.92], [-1.24, 4.03, 27.52], [-3.26, 4.41, 27.14], [-3.03, 0.12, 26.6], [-1.53, 2.2, 26.14], [-1.3, 5.25, 25.72], [-3.24, 5.48, 25.27], [-6.79, 5.33, 24.89], [-3.55, 3.7, 24.37], [-3.41, 7.12, 24.11], [-6.91, 0.51, 44.52], [-6.7, 3.99, 44.19], [-6.92, 5.98, 43.63], [-6.84, 2.18, 43.34], [-5.13, 6.05, 42.85], [-4.93, 1.85, 42.45], [-7.04, 0.28, 41.94], [-6.83, 3.26, 41.42], [-5.19, 0.02, 41.04], [-4.97, 3.44, 40.65], [-5.34, 5.42, 40.28], [-4.61, 1.53, 39.69], [-6.7, 0.11, 39.38], [-5.92, 3.48, 38.7], [-6.39, 5.47, 38.42], [-6.15, 1.59, 37.98], [-0.84, 2.07, 37.7], [-4.26, 1.27, 37.01], [-6.46, 7.02, 36.79], [-6.23, 2.59, 36.09], [-4.57, 6.7, 35.81], [-4.33, 2.82, 35.38], [-1.15, 1.18, 35.1], [-3.99, 0.91, 34.39], [-6.1, 6.78, 34.17], [-5.3, 2.88, 33.47], [-2.12, 1.24, 33.19], [-5.53, 0.99, 32.75], [-0.22, 1.47, 32.47], [-3.64, 0.67, 31.78], [-5.83, 6.42, 31.56], [-5.6, 1.99, 30.86], [-0.3, 2.46, 30.58], [-3.7, 2.22, 30.14], [-0.53, 0.58, 29.87], [-3.38, 0.32, 29.17], [-5.49, 6.16, 28.87], [-4.75, 2.27, 28.28], [-1.49, 0.62, 27.92], [-4.89, 0.4, 27.52], [-6.9, 0.78, 27.14], [-6.68, 3.75, 26.6], [-5.18, 5.83, 26.14], [-4.95, 1.62, 25.72], [-6.89, 1.85, 25.27], [-3.14, 1.7, 24.89], [-7.2, 0.07, 24.37], [-7.06, 3.49, 24.12]], "relaxed_positions_A": [[-3.65, 3.57, 6.87], [-1.82, 5.38, 6.68], [-3.65, 7.2, 6.87], [-1.82, 1.75, 6.68], [-1.82, 5.38, 9.3], [-3.65, 7.2, 9.38], [-1.82, 1.75, 9.3], [-3.65, 3.57, 9.38], [-3.65, 7.2, 11.96], [-1.82, 1.75, 11.96], [-3.65, 3.57, 11.96], [-1.82, 5.38, 11.96], [-1.82, 1.77, 14.53], [-3.65, 3.58, 14.53], [-1.82, 5.4, 14.53], [-3.65, 7.21, 14.53], [-3.65, 3.6, 17.1], [-1.82, 5.41, 17.1], [-3.65, 7.23, 17.1], [-1.82, 1.78, 17.1], [-1.79, 5.39, 19.73], [-3.63, 7.2, 19.64], [-1.85, 1.77, 19.69], [-3.65, 3.61, 19.7], [-3.64, 7.18, 22.1], [-1.86, 1.84, 22.39], [-3.65, 3.74, 22.28], [-1.72, 5.41, 22.26], [-0.0, 3.57, 6.87], [-5.47, 5.38, 6.68], [-0.0, 7.2, 6.87], [-5.47, 1.75, 6.68], [-5.47, 5.38, 9.3], [-0.0, 7.2, 9.38], [-5.47, 1.75, 9.3], [-0.0, 3.57, 9.38], [-7.29, 7.2, 11.96], [-5.47, 1.75, 11.96], [-7.29, 3.57, 11.96], [-5.47, 5.38, 11.96], [-5.47, 1.77, 14.53], [-7.29, 3.58, 14.53], [-5.47, 5.4, 14.53], [-7.29, 7.21, 14.53], [-7.29, 3.6, 17.1], [-5.47, 5.41, 17.1], [-7.29, 7.23, 17.1], [-5.47, 1.78, 17.1], [-5.5, 5.4, 19.69], [0.0, 7.24, 19.7], [-5.43, 1.76, 19.73], [-7.28, 3.57, 19.64], [-0.01, 0.11, 22.28], [-5.37, 1.78, 22.26], [-7.29, 3.55, 22.1], [-5.51, 5.47, 22.39], [-3.26, 4.14, 44.52], [-3.05, 0.36, 44.19], [-3.28, 2.35, 43.62], [-3.19, 5.81, 43.34], [-1.48, 2.42, 42.85], [-1.28, 5.48, 42.45], [-3.4, 3.91, 41.94], [-3.19, 6.9, 41.42], [-1.54, 3.66, 41.04], [-1.32, 7.07, 40.65], [-1.69, 1.79, 40.27], [-0.96, 5.17, 39.69], [-3.05, 3.74, 39.38], [-2.27, 7.11, 38.7], [-2.74, 1.84, 38.42], [-2.5, 5.22, 37.98], [-4.49, 5.7, 37.7], [-0.61, 4.9, 37.01], [-2.81, 3.4, 36.79], [-2.58, 6.22, 36.09], [-0.92, 3.07, 35.81], [-0.68, 6.45, 35.38], [-4.79, 4.81, 35.1], [-0.34, 4.54, 34.39], [-2.46, 3.15, 34.17], [-1.65, 6.51, 33.46], [-5.76, 4.87, 33.19], [-1.88, 4.62, 32.75], [-3.87, 5.1, 32.47], [-7.28, 4.3, 31.78], [-2.19, 2.79, 31.55], [-1.96, 5.62, 30.86], [-3.94, 6.1, 30.58], [-0.06, 5.85, 30.14], [-4.17, 4.21, 29.86], [-7.03, 3.95, 29.18], [-1.84, 2.53, 28.88], [-1.1, 5.9, 28.28], [-5.14, 4.25, 27.92], [-1.25, 4.03, 27.52], [-3.26, 4.42, 27.16], [-3.03, 0.12, 26.61], [-1.55, 2.21, 26.14], [-1.31, 5.25, 25.72], [-3.25, 5.49, 25.28], [-6.79, 5.34, 24.88], [-3.56, 3.7, 24.41], [-3.4, 7.12, 24.12], [-6.9, 0.51, 44.52], [-6.7, 3.99, 44.19], [-6.92, 5.98, 43.62], [-6.84, 2.18, 43.34], [-5.13, 6.05, 42.85], [-4.92, 1.85, 42.45], [-7.04, 0.28, 41.94], [-6.83, 3.26, 41.42], [-5.19, 0.03, 41.04], [-4.96, 3.44, 40.65], [-5.34, 5.42, 40.27], [-4.6, 1.53, 39.69], [-6.7, 0.11, 39.38], [-5.92, 3.48, 38.7], [-6.39, 5.47, 38.42], [-6.15, 1.59, 37.98], [-0.84, 2.07, 37.7], [-4.26, 1.27, 37.01], [-6.45, 7.03, 36.79], [-6.22, 2.59, 36.09], [-4.56, 6.7, 35.81], [-4.32, 2.82, 35.38], [-1.15, 1.18, 35.1], [-3.99, 0.91, 34.39], [-6.1, 6.78, 34.17], [-5.3, 2.88, 33.46], [-2.12, 1.24, 33.19], [-5.53, 0.99, 32.75], [-0.22, 1.47, 32.47], [-3.64, 0.67, 31.78], [-5.83, 6.42, 31.55], [-5.6, 1.99, 30.86], [-0.29, 2.47, 30.58], [-3.7, 2.22, 30.14], [-0.52, 0.58, 29.86], [-3.38, 0.31, 29.18], [-5.49, 6.16, 28.88], [-4.75, 2.27, 28.28], [-1.49, 0.62, 27.92], [-4.89, 0.4, 27.52], [-6.9, 0.79, 27.16], [-6.68, 3.75, 26.61], [-5.19, 5.84, 26.14], [-4.96, 1.62, 25.72], [-6.9, 1.86, 25.28], [-3.15, 1.71, 24.88], [-7.21, 0.07, 24.41], [-7.04, 3.49, 24.12]], "largest_force_eV_per_A": 0.044}, "notes_on_the_results": {"warnings": ["HfZrO₄'s bare levels, and so the dipole, are those of its partly filled plane, and may be far from a real surface's. So may the line-up, where the crystals hardly bond."]}, "run_times": ["structure search with the learned potential PET-MAD and D3 (152 atoms): 361 s on 16 vCPUs (AMD EPYC).", "r²SCAN+rVV10 potentials and edges of a bulk crystal in our DFT code, 2 runs (4 to 12 atoms): 6 to 8 s each on 16 vCPUs (AMD EPYC).", "HSE06 band edges of a bulk crystal in our DFT code, 2 runs (4 to 12 atoms): 9 to 10 s each on 16 vCPUs (AMD EPYC, Intel Xeon).", "r²SCAN+rVV10 relaxation of a slab in our DFT code, 5 runs (56 to 152 atoms): 94 to 979 s each on 16 vCPUs (Intel Xeon).", "r²SCAN+rVV10 single point of a slab in our DFT code, 2 runs (152 atoms): 318 to 504 s each on 60 vCPUs (Intel Xeon).", "r²SCAN+rVV10 single point of a slab in our DFT code, 3 runs (56 to 96 atoms): 68 to 118 s each on 16 vCPUs (AMD EPYC, Intel Xeon)."]}